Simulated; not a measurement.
{"material": "Fd-3m CoCr₂O₄(100) on P4/nmm LaCuOS(001)", "family": "junctions of semiconductors and insulators", "design": {"substrate": "LaCuOS", "film": "CoCr2O4", "fit": 1}, "method": "One abrupt interface between two stoichiometric slabs in vacuum, at 0 K, with the film strained to the substrate. Indices are on the axes of each space group's standard setting. Each crystal was relaxed beforehand in r²SCAN+rVV10 in VASP. The learned potential PET-MAD ranked its faces and endings, and with D3 chose the arrangement, and but for magnetic metals and some other magnets set the film's thinning and inner displacements and each slab's far face, which DFT holds as they are. r²SCAN+rVV10 in our DFT code (PAW, 480 eV, dipole correction) relaxed up to 6 Å on each side of the interface, and the same atoms of each slab alone, for up to three pairs of endings. The values are those of the pair with the highest work of separation less the cost of its two cuts, which is the potential's less what the bare slabs gain in DFT. Band edges are those of the unstrained bulk crystals in HSE06, plus any spin–orbit shift from r²SCAN in VASP, lined up by the atoms' potentials in each slab's middle, and followed to the interface along any field there.", "check_against_measurements": {"summary": "The valence offsets were compared with published measurements on 103 pairs, whatever face was measured, and the conduction offsets on 40, many of them derived from measured gaps. They were 0.91 and 0.93 eV off (root mean square). Half of the valence offsets were within 0.38 eV, but 19 missed by over 1 eV, and the worst by 3.9 eV. Sorted afterwards, those with a face that is said to be made neutral by a partly filled plane, or with a warning of a field, did no better than predicting no change, and those with a gap of over 6 eV were about 1.2 eV off. The work and the dipole are unchecked. About a fifth of the library was added after this comparison: most of its magnets, ordered alloys and semimetals, every crystal of over 24 atoms, and those with Pr, Nd or a noble gas.", "properties": {"valence offset": {"bar": "missed, with a mean error in a change of 0.92 eV, against a bar of 0.35 and 1.76 for predicting no change", "least_change_taken_as_resolved": "0.95 eV"}, "conduction offset": {"bar": "missed, with a mean error in a change of 0.70 eV, against a bar of 0.35 and 1.42 for predicting no change", "least_change_taken_as_resolved": "0.95 eV"}}}, "known_limit": "Our DFT code often warns that a k-mesh, which is shifted off Γ, lacks the crystal's symmetry. For 107 bulk crystals with that warning, the HSE06 gaps were within 0.1 eV of VASP's. Its effect on the slabs is untested.", "warnings": ["HSE06 can miss a magnet's gap by over 1 eV. It makes those of iron(III)'s and chromium(III)'s oxides too wide, and those of manganese(II)'s compounds too narrow.", "Nothing tests how far the two crystals would react in time, or whether this interface could be grown. Other faces, endings or oxygen contents can give very different values."], "caution": "Some of these results are doubtful; see the notes after them.", "substrate": {"formula": "LaCuOS", "space_group": "P4/nmm", "lattice_lengths_A": [3.965, 3.965, 8.464], "face": "(001)", "cells_in_the_ending": 1, "outer_planes_before_relaxing": "Cu, S at 1.3 Å, La at 3.0 Å (the cut goes through a plane of Cu₂, and leaves it partly filled, with Cu)", "on_the_relaxed_bare_face": "each element's outermost atom lies at a depth of 0.0 Å for Cu, 0.8 Å for S, 2.5 Å for La and 3.8 Å for O", "hse06_gap_eV": 2.86, "r2scan_rvv10_gap_without_spin_orbit_coupling_eV": 1.91, "spin_orbit_coupling_included": true, "bare_ionisation_energy_eV": 5.01, "bare_electron_affinity_eV": 2.16}, "film": {"formula": "CoCr2O4", "space_group": "Fd-3m", "lattice_lengths_A": [8.302, 8.302, 8.302], "face": "(100)", "cells_in_the_ending": 1, "outer_planes_before_relaxing": "CrO₂, Co at 1.1 Å, Cr₂O₄ at 2.2 Å (the cut goes through a plane of Cr₂O₄, and leaves it partly filled, with CrO₂)", "on_the_relaxed_bare_face": "each element's outermost atom lies at a depth of 0.0 Å for O, 0.8 Å for Cr and 1.1 Å for Co", "note": "The lattice lengths are the unstrained crystal's, and the bare levels the strained film's.", "hse06_gap_eV": 3.85, "r2scan_rvv10_gap_without_spin_orbit_coupling_eV": 1.65, "spin_orbit_coupling_included": false, "bare_ionisation_energy_eV": 7.51, "bare_electron_affinity_eV": 3.66}, "fit": "1 cell of CoCr₂O₄(100) on 2 of LaCuOS(001), with [01-1] along [110], in 31.4 Å² and 111 atoms; the film is strained by −4.5% and −4.5% in the plane and +5.5% along its normal", "values": {"valence_offset_eV": -1.08, "conduction_offset_eV": -0.08, "work_of_separation_J_per_m2": 1.94, "shortest_distance_across_A": 1.84, "interface_dipole_eV": 1.42, "alignment": "between types I and II, as the two conduction edges are nearly level"}, "standard_errors": {}, "definitions": {"valence_offset_eV": "The film's valence edge less the substrate's.", "conduction_offset_eV": "The film's conduction edge less the substrate's.", "work_of_separation_J_per_m2": "The energy to part the interface into two relaxed slabs, with the film still strained.", "shortest_distance_across_A": "The shortest distance between an atom of the substrate and one of the film.", "interface_dipole_eV": "How far joining raises the film's levels against the substrate's, from where a common vacuum level puts them."}, "search": ["the learned potential PET-MAD, with D3's dispersion, relaxed 32 placings of 2 pairs of endings, and has a work of separation of 1.82 J/m² for this one", "LaCuOS ends, before relaxing and in one cell of its face, in Cu, S at 1.3 Å, La at 3.0 Å (the cut goes through a plane of Cu₂, and leaves it partly filled, with Cu)", "CoCr₂O₄ ends, before relaxing and in one cell of its face, in CrO₂, Co at 1.1 Å, Cr₂O₄ at 2.2 Å (the cut goes through a plane of Cr₂O₄, and leaves it partly filled, with CrO₂)", "the potential has no spin, and was given Zn in place of Co and Ga in place of Cr"], "other_endings": ["in the same DFT with CoCr₂O₄ ending in another arrangement of the same planes, which ranks 0.00 J/m² behind: valence offset −1.08 eV, conduction offset −0.09 eV, dipole +1.42 eV and work of separation 1.94 J/m², with a bare ionisation energy of 7.51 eV for CoCr₂O₄ and O–Cu nearest across (its joined cell's furthest atom, of O, moved 2.86 Å; less sure, for states deep in a bare slab's gap, a rearranged joined cell and a rearranged bare slab)", "another pair of endings ties with the first, in this ranking or in the potential's alone, so its values could have come first"], "bonding": "shortest distance across 1.84 Å (O–Cu, the film's atom first); contacts within 1.17 times their covalent radii and 0.7 Å of both atoms' shortest: O–Cu 12.7 per nm² at 1.84–2.11 Å, Cr–S 6.4 per nm² at 2.43–2.44 Å, Co–S 3.2 per nm² at 2.48 Å", "magnetism": ["bulk CoCr₂O₄ is ferrimagnetic, with 2.6 µB on Co (opposed) and 2.8 µB on Cr and 3.0 µB for each formula unit, which came lowest from 7 collinear starts in VASP's r²SCAN before it was relaxed, by 5 meV for each magnetic atom; longer and non-collinear orders weren't tried, and the real crystal's may differ", "in our DFT code's spheres, which differ from VASP's, its magnetic atoms nearest the interface have 2.3 µB on Co and 2.4 µB on Cr, against 2.2 µB on Co and 2.0 µB on Cr at the bare face; inside the slab they have 2.3 to 2.4 µB on Cr and 2.4 µB on Co", "with spins started as in the bulk, the joined cell has 27.0 µB, and its parts 27.0"], "moments_of_the_structures_atoms_bohr_magnetons": [0.0, 0.0, 0.0, 0.0, 0.0, -0.0, -0.0, -0.0, 0.0, 0.0, 0.0, -0.0, -0.0, 0.0, -0.0, -0.0, -0.0, 0.0, -0.0, 0.0, 0.0, -0.0, 0.01, 0.02, -0.0, 0.0, 0.0, 0.0, -0.0, -0.0, -0.0, -0.0, -0.0, 0.0, -0.0, -0.0, -0.0, 0.0, 0.0, -0.0, -0.0, -0.0, 0.0, -0.0, 0.0, 0.0, -0.08, -0.4, -0.19, 2.03, -0.11, -2.31, 0.0, -0.03, 2.37, 2.29, -0.02, -0.02, -2.35, -0.04, -0.02, 2.31, 2.34, -0.02, -0.02, -2.35, -0.02, -0.03, 2.35, 2.35, -0.03, -0.03, -2.35, -0.03, -0.03, 2.35, 2.35, -0.03, -0.03, -2.35, -0.03, -0.03, 2.35, 2.35, -0.03, -0.03, -2.35, -0.03, -0.03, 2.34, 2.34, -0.03, -0.02, -2.34, -0.02, -0.02, 2.36, 2.36, -0.02, -0.02, -2.34, -0.02, -0.02, 2.34, 2.39, -0.03, -0.07, -2.31, -0.04, 2.44, -0.14], "structure": {"cell_A": [[3.965, 3.965, 0.0], [-3.965, 3.965, 0.0], [0.0, 0.0, 60.48]], "symbols": "Cu S La O O La S Cu Cu S La O O La S Cu Cu S La O O La S Cu Cu S La O O La S Cu Cu S La O O La S Cu Cu S La O O La S Cu O Cr O Co O O Cr Cr O O Co O O Cr Cr O O Co O O Cr Cr O O Co O O Cr Cr O O Co O O Cr Cr O O Co O O Cr Cr O O Co O O Cr Cr O O Co O O Cr Cr O O Co O Cr O", "substrate_atoms": 48, "positions_from_the_learned_potential_A": [[-0.01, 7.92, 7.59], [0.0, 1.97, 8.37], [-1.98, 3.97, 10.13], [-3.96, 3.96, 11.36], [-1.98, 5.95, 11.38], [0.0, 1.98, 12.64], [-1.98, 3.96, 14.24], [0.0, 0.0, 15.58], [1.98, 1.98, 15.58], [0.0, 1.98, 16.93], [-1.98, 3.96, 18.55], [0.0, 0.0, 19.82], [1.98, 1.98, 19.82], [0.0, 1.98, 21.08], [-1.98, 3.96, 22.7], [0.0, 0.0, 24.05], [1.98, 1.98, 24.05], [0.0, 1.98, 25.4], [-1.98, 3.97, 27.02], [-3.96, 3.97, 28.24], [1.98, 1.98, 28.28], [-0.0, 1.98, 29.57], [-2.13, 3.87, 31.12], [-1.81, 5.86, 31.95], [-0.01, 3.95, 7.59], [0.0, 5.94, 8.37], [1.98, 3.97, 10.13], [0.0, 3.96, 11.36], [-1.98, 1.98, 11.38], [0.0, 5.95, 12.64], [1.98, 3.96, 14.24], [0.0, 3.96, 15.58], [-1.98, 1.98, 15.58], [-0.0, 5.95, 16.93], [1.98, 3.96, 18.55], [0.0, 3.96, 19.82], [-1.98, 1.98, 19.82], [-0.0, 5.95, 21.08], [1.98, 3.96, 22.7], [0.0, 3.96, 24.05], [-1.98, 1.98, 24.05], [-0.0, 5.95, 25.4], [1.98, 3.96, 27.01], [0.0, 3.96, 28.28], [-1.97, 1.98, 28.26], [0.01, 5.95, 29.5], [2.04, 3.99, 31.1], [1.84, 5.85, 32.35], [2.14, 2.23, 52.89], [-0.33, 5.69, 52.25], [1.34, 5.14, 52.32], [1.25, 3.2, 51.55], [-1.98, 3.99, 50.58], [0.02, 6.24, 50.42], [-1.95, 2.07, 50.61], [0.16, 0.2, 50.15], [2.16, 4.18, 50.08], [-0.01, 2.09, 50.43], [-1.05, 5.08, 49.24], [0.04, 0.32, 48.23], [-1.85, 2.16, 48.31], [0.02, 2.24, 48.1], [2.03, 4.21, 48.14], [0.09, 4.16, 47.97], [1.96, 2.27, 47.98], [-2.88, 3.17, 47.03], [1.99, 4.14, 46.09], [0.09, 2.29, 46.09], [2.03, 2.22, 45.94], [0.05, 4.21, 45.93], [-1.89, 4.27, 45.78], [0.01, 6.13, 45.78], [-0.94, 1.23, 44.84], [-0.01, 4.25, 43.9], [2.09, 2.18, 43.9], [0.05, 6.19, 43.74], [-1.93, 4.21, 43.74], [0.11, 0.2, 43.59], [-2.0, 2.26, 43.59], [1.04, 3.21, 42.65], [-1.97, 4.14, 41.71], [0.09, 6.25, 41.71], [-1.93, 2.22, 41.56], [0.05, 0.24, 41.55], [2.07, 4.27, 41.4], [0.01, 2.16, 41.4], [-0.94, 5.2, 40.46], [-0.01, 0.28, 39.52], [-1.87, 2.18, 39.52], [0.05, 2.22, 39.36], [2.03, 4.21, 39.36], [0.11, 4.17, 39.21], [1.97, 2.26, 39.21], [-2.97, 3.17, 38.3], [1.98, 4.15, 37.31], [0.1, 2.28, 37.3], [2.03, 2.23, 37.2], [0.06, 4.22, 37.21], [-1.89, 4.25, 37.09], [-0.01, 6.13, 36.96], [-0.98, 1.24, 36.04], [-0.06, 4.22, 35.12], [2.04, 2.11, 35.14], [0.03, 6.14, 34.87], [-2.0, 4.13, 35.19], [0.1, 0.21, 34.71], [-2.02, 2.3, 34.81], [0.67, 2.89, 34.0], [-0.11, 6.2, 32.96], [-0.04, 0.13, 32.67], [0.02, 1.98, 32.51]], "relaxed_positions_A": [[-0.01, 7.92, 7.59], [0.0, 1.97, 8.37], [-1.98, 3.97, 10.13], [-3.96, 3.96, 11.36], [-1.98, 5.95, 11.38], [0.0, 1.98, 12.64], [-1.98, 3.96, 14.24], [0.0, 0.0, 15.58], [1.98, 1.98, 15.58], [0.0, 1.98, 16.93], [-1.98, 3.96, 18.55], [0.0, 0.0, 19.82], [1.98, 1.98, 19.82], [0.0, 1.98, 21.08], [-1.98, 3.96, 22.7], [0.0, 0.0, 24.05], [1.98, 1.98, 24.05], [0.0, 1.98, 25.4], [-2.05, 3.96, 27.05], [-4.04, 3.97, 28.31], [1.91, 1.99, 28.31], [-0.07, 1.99, 29.64], [-2.22, 3.88, 30.93], [-1.3, 5.11, 32.38], [-0.01, 3.95, 7.59], [0.0, 5.94, 8.37], [1.98, 3.97, 10.13], [0.0, 3.96, 11.36], [-1.98, 1.98, 11.38], [0.0, 5.95, 12.64], [1.98, 3.96, 14.24], [0.0, 3.96, 15.58], [-1.98, 1.98, 15.58], [0.0, 5.95, 16.93], [1.98, 3.96, 18.55], [0.0, 3.96, 19.82], [-1.98, 1.98, 19.82], [0.0, 5.95, 21.08], [1.98, 3.96, 22.7], [0.0, 3.96, 24.05], [-1.98, 1.98, 24.05], [0.0, 5.95, 25.4], [1.92, 3.97, 27.03], [-0.06, 3.96, 28.32], [-2.04, 1.97, 28.32], [-0.08, 5.94, 29.55], [1.93, 3.93, 31.48], [2.01, 6.04, 32.66], [2.14, 2.24, 52.72], [-0.33, 5.7, 52.08], [1.35, 5.14, 52.15], [1.25, 3.2, 51.38], [-1.98, 4.0, 50.41], [0.03, 6.24, 50.24], [-1.95, 2.07, 50.43], [0.16, 0.2, 49.98], [2.16, 4.18, 49.91], [-0.01, 2.1, 50.26], [-1.05, 5.08, 49.06], [0.05, 0.32, 48.06], [-1.85, 2.16, 48.14], [0.02, 2.25, 47.93], [2.04, 4.22, 47.96], [0.1, 4.16, 47.8], [1.96, 2.27, 47.81], [-2.88, 3.17, 46.86], [1.99, 4.15, 45.92], [0.09, 2.29, 45.92], [2.03, 2.23, 45.76], [0.05, 4.21, 45.76], [-1.89, 4.27, 45.61], [0.01, 6.13, 45.61], [-0.94, 1.24, 44.67], [-0.01, 4.25, 43.73], [2.1, 2.19, 43.73], [0.05, 6.19, 43.57], [-1.93, 4.21, 43.57], [0.11, 0.2, 43.42], [-1.99, 2.27, 43.42], [1.04, 3.22, 42.48], [-1.97, 4.15, 41.54], [0.09, 6.25, 41.54], [-1.93, 2.23, 41.38], [0.05, 0.24, 41.38], [2.08, 4.27, 41.23], [0.01, 2.17, 41.23], [-0.94, 5.2, 40.29], [-0.01, 0.29, 39.35], [-1.87, 2.19, 39.35], [0.05, 2.23, 39.19], [2.03, 4.21, 39.19], [0.11, 4.17, 39.04], [1.97, 2.27, 39.04], [-2.92, 3.22, 38.11], [2.0, 4.17, 37.21], [0.09, 2.27, 37.21], [2.03, 2.23, 37.03], [0.06, 4.21, 37.02], [-1.88, 4.26, 36.86], [0.0, 6.15, 36.87], [-0.95, 1.24, 35.94], [0.03, 4.23, 35.0], [2.06, 2.22, 35.03], [0.07, 6.19, 34.89], [-1.94, 4.22, 34.89], [0.1, 0.21, 34.68], [-1.97, 2.31, 34.75], [0.97, 3.12, 33.62], [0.08, 6.18, 32.95], [0.08, 0.2, 32.68], [-0.09, 2.04, 32.46]], "largest_force_eV_per_A": 0.075}, "notes_on_the_results": {"warnings": ["LaCuOS's bare levels, and so the dipole, are those of its partly filled plane, and may be far from a real surface's. So may the line-up, where the crystals hardly bond.", "Alone, the slab of CoCr₂O₄ has states deep in its gap, as a face that isn't fully reconstructed does. Its bare levels, the dipole and the work may therefore be far from a real surface's, and so may the line-up where the crystals hardly bond.", "Alone, the slab of CoCr₂O₄ has rearranged, moving an atom of Cr by 1.4 Å. Its bare levels are that slab's, and the work is measured against it."]}, "run_times": ["structure search with the learned potential PET-MAD and D3 (111 atoms): 275 s on 16 vCPUs (Intel Xeon).", "r²SCAN+rVV10 potentials and edges of a bulk crystal in our DFT code, 2 runs (8 to 14 atoms): 4 to 11 s each on 16 vCPUs (AMD EPYC).", "HSE06 band edges of a bulk crystal in our DFT code, 2 runs (8 to 14 atoms): 9 to 33 s each on 16 vCPUs (AMD EPYC).", "r²SCAN+rVV10 relaxation of a slab in our DFT code, 8 runs (48 to 111 atoms): 70 to 4,163 s each on 16 vCPUs (AMD EPYC, Intel Xeon).", "r²SCAN+rVV10 single point of a slab in our DFT code, 5 runs (48 to 111 atoms): 22 to 646 s each on 16 vCPUs (AMD EPYC, Intel Xeon)."]}